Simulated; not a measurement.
{"series": "Core-level shifts of the host's atoms around a guest on a site of La next to a vacancy of O in rhombohedral LaAlO₃", "what_changes": "the guest and the charge, and with them at times the shape or the kind of site", "about": "These values are gathered from the members' own records, and the series may have further members that aren't given here. A pair of members is compared in the methods that have both. The methods disagree on it if two put it in opposite orders, each by more than any stated margin, and it's otherwise too close to tell if one is within that margin. Signs are counted likewise. A percentage is null where the mean size is within the margin. Agreement between methods doesn't show that they're right.", "quantities": [{"quantity": "the O 1s shift of any O that is bonded to H, or else of the defect's own O, or else of the one whose bonds it changes most, or if our count of bonds finds none, of the one within 5.5 Å that has the largest initial-state shift, against its own site in the perfect crystal (or, if it's on none, the mean of the sites), in eV", "methods_and_checks": ["Each is a ΔSCF shift in VASP, with a whole core hole, on r²SCAN's structure in a cell of 160 sites, and is positive for a higher binding energy. A small v is a vacancy. This method missed its lab check: r²SCAN's shifts of hosts' atoms were a mean 56% off those measured for the same bonds at surfaces, at interfaces and in films, mostly too large at charged defects and too small at neutral ones, and its shifts of guests were 89% off. That of Si–H in silicon had the wrong sign, and no metal's line was checked."], "members": [{"member": "Ca_La–v_O(+1)", "note": "The O is on or near a site of its own, 2.5 Å from the nearest part of the defect, and has 2 Al at 1.85 to 1.95 Å, 3 La at 2.63 to 2.82 Å and 1 Ca at 2.65 Å.", "r²SCAN": 0.24, "HSE06": 0.23, "PBEsol": 0.21}, {"member": "Sr_La–v_O(+1)", "note": "The O is on or near a site of its own, 2.6 Å from the nearest part of the defect, and has 2 Al at 1.86 to 1.95 Å, 3 La at 2.65 to 2.70 Å and 1 Sr at 2.78 Å.", "r²SCAN": 0.28, "HSE06": 0.28, "PBEsol": 0.26}], "agreement": {"margin": 0.1, "all methods": {"on_each_member's_sign": {"agree": 2, "disagree": 0}, "on_each_pair's_order": {"agree": 0, "disagree": 0, "too_close_to_tell": 1}}, "HSE06 against r²SCAN": {"on_each_member's_sign": {"agree": 2, "disagree": 0}, "on_each_pair's_order": {"agree": 0, "disagree": 0, "too_close_to_tell": 1}, "mean_difference": -0.005, "mean_absolute_difference_as_percent_of_the_mean_size": 1.9, "mean_absolute_difference_in_changes_between_members_as_percent_of_their_mean_size": null}, "PBEsol against r²SCAN": {"on_each_member's_sign": {"agree": 2, "disagree": 0}, "on_each_pair's_order": {"agree": 0, "disagree": 0, "too_close_to_tell": 1}, "mean_difference": -0.025, "mean_absolute_difference_as_percent_of_the_mean_size": 9.6, "mean_absolute_difference_in_changes_between_members_as_percent_of_their_mean_size": null}}}, {"quantity": "the Al 2p shift of the defect's own Al, or else of the one whose bonds it changes most, or if our count of bonds finds none, of the one within 5.5 Å that has the largest initial-state shift, against its own site in the perfect crystal (or, if it's on none, the mean of the sites), in eV", "methods_and_checks": ["Each is a ΔSCF shift in VASP, with a whole core hole, on r²SCAN's structure in a cell of 160 sites, and is positive for a higher binding energy. A small v is a vacancy. This method missed its lab check: r²SCAN's shifts of hosts' atoms were a mean 56% off those measured for the same bonds at surfaces, at interfaces and in films, mostly too large at charged defects and too small at neutral ones, and its shifts of guests were 89% off. That of Si–H in silicon had the wrong sign, and no metal's line was checked. In our tests on a few gas molecules, the frozen core of this PAW file for Al put two Al 2p shifts a mean 0.15 eV (12%) off all-electron ΔSCF's in PySCF."], "members": [{"member": "Ca_La–v_O(+1)", "note": "The Al is on or near a site of its own, 2.1 Å from the nearest part of the defect, and has 5 O at 1.77 to 1.87 Å.", "r²SCAN": 0.16, "HSE06": 0.2, "PBEsol": 0.17}, {"member": "Sr_La–v_O(+1)", "note": "The Al is on or near a site of its own, 2.1 Å from the nearest part of the defect, and has 5 O at 1.77 to 1.87 Å.", "r²SCAN": 0.18, "HSE06": 0.22, "PBEsol": 0.19}], "agreement": {"margin": 0.1, "all methods": {"on_each_member's_sign": {"agree": 2, "disagree": 0}, "on_each_pair's_order": {"agree": 0, "disagree": 0, "too_close_to_tell": 1}}, "HSE06 against r²SCAN": {"on_each_member's_sign": {"agree": 2, "disagree": 0}, "on_each_pair's_order": {"agree": 0, "disagree": 0, "too_close_to_tell": 1}, "mean_difference": 0.04, "mean_absolute_difference_as_percent_of_the_mean_size": 23.5, "mean_absolute_difference_in_changes_between_members_as_percent_of_their_mean_size": null}, "PBEsol against r²SCAN": {"on_each_member's_sign": {"agree": 2, "disagree": 0}, "on_each_pair's_order": {"agree": 0, "disagree": 0, "too_close_to_tell": 1}, "mean_difference": 0.01, "mean_absolute_difference_as_percent_of_the_mean_size": 5.9, "mean_absolute_difference_in_changes_between_members_as_percent_of_their_mean_size": null}}}]}